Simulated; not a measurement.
{"property": "segregation of a dopant, solute or vacancy to a planar fault", "host": "GaP", "host_structure": "zinc-blende", "fault": "antiphase boundary on (1 1 0)", "guest": "C on a site of P, at a charge of −1", "series": ["Guests on sites of P at the antiphase boundary on (1 1 0) in zinc-blende GaP"], "definition": "A segregation energy is that of the cell with the guest at a site, less that with it at the reference, 8.7 Å from the fault's middle. A negative one means that the fault binds the guest. The two elements change places across the boundary, so that as built like atoms bond, as many of each. As the clean fault relaxed, its two sides moved 0.4 Å sideways from the ideal structure's. The cell has a uniform background of opposite charge, and no free carriers. The record is for this charge alone, which needn't be the stable one.", "method": "r²SCAN in VASP 6.6.1, with plane waves and PAW, in a fixed periodic cell of 216 sites, in which the faults lie 17 Å apart and the guest 10.9 Å from its images. The learned potential PET-MAD, which knows no charge, relaxed 20 starts, with the guest or its neighbours pushed off each site. r²SCAN relaxed every atom, from each ideal site, shaken and without symmetry. It took the PAW files P, Ga and C, and our own optimiser moved the atoms. Any Bader charges are critic2's, on VASP's grid, and any moments are within the PAW spheres. The plane waves had a cutoff of 500 eV, with Gaussian smearing of 0.01 eV, and energies are taken to zero width. The k-mesh was 2×2×1, shifted off Γ. Each final structure was run with and without spin, unless it had closed shells and a gap of over 0.4 eV, and the lower state kept. HSE06 and PBEsol repeated the main sites as single points on r²SCAN's structures, at 500 and 500 eV. The structures were scaled by 1.001 for PBEsol, which brings the pure host to that functional's own volume. HSE06 began from r²SCAN's spin, at the one k-point (¼, ¼, ¼) and with a coarser grid for the orbitals, and its energies add r²SCAN's change from those to its own mesh and grid. There is no spin–orbit coupling, and no vibration or temperature. Neighbours are listed out to 2.89 Å, or to 1.22 times the nearest one's distance if that is more. The clean fault's and the perfect crystal's values are from smaller cells, with their own meshes and cutoffs. VASP's warning BRMIX is harmless where it comes from starting a charged cell with neutral atoms' densities.", "known_errors": "No segregation energy has been checked against a measurement. Wider or longer cells moved ten guests' energies by 0.003 eV (3%) on average, and at most by 0.019. A search with about three times the starts, and harder shakes, changed one of 32 cases drawn at random by over 0.01 eV: an interstitial H, by 0.08. None of those guests had a lone pair. Any checks and tests that are quoted were made in another program, our DFT code, on like cells. On 33 cases in semiconductors, the two programs' segregation energies differed on average by 0.005 eV (2%) in r²SCAN and 0.004 (2%) in HSE06, and at most by 0.04 of 1.5 eV.", "doubts": ["Some of these results are doubtful; see the notes after them."], "segregation_energy_on_the_site_nearest_the_fault's_middle_eV": {"r2SCAN": -0.051, "HSE06": -0.065, "PBEsol": -0.09}, "agreement": "The methods agree on the sign. They span 0.039, or 57% of their mean size.", "lowest_site_near_the_fault": {"height_ang": -2.93, "segregation_energy_eV": {"r2SCAN": -0.079, "HSE06": -0.082, "PBEsol": -0.077}}, "sites": [{"height_ang": -0.96, "segregation_energy_eV": {"r2SCAN": -0.051, "HSE06": -0.065, "PBEsol": -0.09}, "r2SCAN": {"without_the_guest": {"neighbours_ang": "1 P at 2.210, 2 Ga at 2.398, 1 Ga at 2.406"}, "neighbours_ang": "1 P at 1.874, 1 Ga at 2.064, 2 Ga at 2.078", "move_off_the_site_ang": 0.05, "bader_charge_e": -1.3, "gap_on_a_mesh_that_misses_the_band_edges_eV": 1.36}}, {"height_ang": -2.93, "segregation_energy_eV": {"r2SCAN": -0.079, "HSE06": -0.082, "PBEsol": -0.077}, "r2SCAN": {"without_the_guest": {"neighbours_ang": "1 Ga at 2.353, 3 Ga at 2.363"}, "neighbours_ang": "1 Ga at 2.019, 3 Ga at 2.035", "move_off_the_site_ang": 0.01, "bader_charge_e": -1.3, "gap_on_a_mesh_that_misses_the_band_edges_eV": 1.44}}, {"height_ang": -4.82, "segregation_energy_eV": {"r2SCAN": 0.008}, "r2SCAN": {"without_the_guest": {"neighbours_ang": "2 Ga at 2.367, 2 Ga at 2.378"}, "neighbours_ang": "4 Ga at 2.041", "move_off_the_site_ang": 0.01, "bader_charge_e": -1.3, "gap_on_a_mesh_that_misses_the_band_edges_eV": 1.5}}, {"height_ang": -6.78, "segregation_energy_eV": {"r2SCAN": -0.07}, "r2SCAN": {"without_the_guest": {"neighbours_ang": "2 Ga at 2.360, 2 Ga at 2.367"}, "neighbours_ang": "2 Ga at 2.029, 2 Ga at 2.040", "move_off_the_site_ang": 0.01, "bader_charge_e": -1.3, "gap_on_a_mesh_that_misses_the_band_edges_eV": 1.58}}, {"height_ang": 8.7, "role": "the reference", "stands_at_eV": 0.0, "r2SCAN": {"without_the_guest": {"neighbours_ang": "2 Ga at 2.368, 2 Ga at 2.374"}, "neighbours_ang": "4 Ga at 2.040", "move_off_the_site_ang": 0.01, "bader_charge_e": -1.3, "gap_on_a_mesh_that_misses_the_band_edges_eV": 1.65}}], "clean_fault_r2SCAN": {"energy_mJ_per_m2": 569, "expansion_along_the_normal_ang": 0.016, "volume_for_each_site_ang3": 20.44}, "perfect_crystal_r2SCAN": {"space_group": "F-43m (216)", "unstrained_cell_to_which_the_indices_refer": {"a_ang": 5.466, "b_ang": 5.466, "c_ang": 5.466, "alpha": 90.0, "beta": 90.0, "gamma": 90.0}, "bulk_modulus_at_fixed_shape_and_sites_GPa": 91, "unstrained_gap_on_its_own_denser_mesh_eV": 1.9}, "structures_r2SCAN": {"about": "The atoms are those nearest the guest, in Å from it, with z along the fault's normal.", "cell_ang": [[0.0, 10.933, 0.0], [-11.596, 0.0, 0.0], [0.0, 0.0, 34.819]], "at_a_height_of_-0.96_ang": ["C 0.000 0.000 0.000", "P 0.001 0.927 1.628", "Ga 0.000 1.212 -1.670", "Ga -1.654 -1.258 0.008", "Ga 1.653 -1.258 0.007", "Ga -1.881 2.418 1.805", "Ga 1.882 2.419 1.805", "Ga 0.000 -0.371 3.675", "P 1.906 -2.641 -1.952", "P -1.908 -2.641 -1.952", "P -0.001 0.036 -3.805", "P 3.809 -0.054 -0.027", "P -3.809 -0.055 -0.027", "P -1.884 2.710 -1.963", "P 1.883 2.711 -1.963", "Ga -1.890 -2.923 1.782", "Ga 1.891 -2.923 1.782"], "at_the_reference": ["C 0.000 0.000 0.000", "Ga -0.001 -1.182 -1.661", "Ga 0.000 -1.184 1.660", "Ga 1.670 1.172 -0.001", "Ga -1.670 1.173 -0.001", "P -1.889 -2.679 1.887", "P 1.888 -2.678 -1.888", "P 1.889 -2.679 1.887", "P -1.889 -2.679 -1.888", "P 1.904 2.682 1.870", "P -1.904 2.682 1.870", "P -1.903 2.683 -1.872", "P 1.905 2.683 -1.871", "P 0.000 -0.009 3.799", "P 0.000 -0.008 -3.800", "P -3.813 0.017 0.000", "P 3.814 0.017 -0.001"]}, "notes_on_the_results": {"doubts": ["The two farthest sites differ by 0.070 eV, or 89% of the largest energy near the fault, so the reference is that uncertain."]}, "run_times": ["r²SCAN relaxation of the perfect crystal, in VASP (2 atoms): 101 s on 16 vCPUs (AMD EPYC).", "a search of a boundary's structures on the learned potential PET-MAD (36 atoms): 53 s on 16 vCPUs (AMD EPYC).", "r²SCAN relaxation of a fault, with single points of it and of the perfect crystal, in VASP (36 atoms): 2,203 s on 32 vCPUs (AMD EPYC).", "a search of a guest's sites and forms on the learned potential PET-MAD (216 atoms): 65 s on 16 vCPUs (Intel Xeon).", "r²SCAN runs of the wide cell without a guest, in VASP, 2 runs (216 atoms): 687 to 2,933 s each on 32 vCPUs (AMD EPYC).", "r²SCAN relaxation and single point of a guest at one site, in VASP, 5 runs (216 atoms): 2,793 to 6,395 s each on 32 vCPUs (AMD EPYC).", "HSE06 single points on r²SCAN's structures, in VASP, 3 runs (216 atoms): 4,891 to 5,429 s each on 32 vCPUs (AMD EPYC, Intel Xeon).", "PBEsol search for the perfect crystal's volume, in VASP (2 atoms): 11 s on 16 vCPUs (AMD EPYC).", "PBEsol single points on r²SCAN's structures, in VASP, 3 runs (216 atoms): 444 to 589 s each on 32 vCPUs (AMD EPYC)."]}